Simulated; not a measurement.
{"formula": "Ba2LaGaS5", "space_group": "P-1", "property": "dielectric response", "method": {"name": "r²SCAN perturbation theory for the field, and r²SCAN+rVV10 finite displacements for the vibrations, at 0 K", "program": "dft", "known_error": "In our tests against measurements, in r²SCAN, electronic permittivities of main-group and closed-shell compounds were typically 4% too high (65 crystals), and static ones under 20 were 4% off (85, mostly measured at room temperature)."}, "notes": ["The indices and the reflectance, at normal incidence, hold well below the gap and above the vibrations, and the polarisability is by Clausius and Mossotti's relation. A single permittivity is a mean over directions, and the single index and the reflectance follow from the mean electronic permittivity. The principal indices are listed lowest first, and the birefringence is their spread.", "Tensors have x along a and y in the plane of a and b, and a Born tensor is that of the atom at its site's listed position, with a row for each direction of the field. An element's sites are numbered in the structure's order.", "The listed frequencies are harmonic, at Γ and transverse, with each degenerate set given once. Stability away from Γ wasn't calculated.", "The remaining notes are on the crystal's structure and ground state.", "The gap in r²SCAN+rVV10 is typically 20 to 30% too narrow, by our tests."], "structure": {"cell": {"a": 7.063, "b": 8.651, "c": 9.284, "alpha": 104.33, "beta": 102.83, "gamma": 108.19}, "sites": [["Ba", "2i", 0.1314, 0.4761, 0.2994], ["Ba", "2i", 0.1744, 0.9946, 0.3028], ["La", "2i", 0.4925, 0.2317, 0.9945], ["Ga", "2i", 0.3006, 0.3681, 0.6823], ["S", "2i", -0.0093, 0.2366, 0.4912], ["S", "2i", 0.1952, 0.9045, 0.9482], ["S", "2i", 0.2, 0.4014, 0.9094], ["S", "2i", 0.4788, 0.6383, 0.6822], ["S", "2i", 0.4893, 0.1959, 0.6761]], "relaxed_in": "r²SCAN+rVV10", "starting_structure": "a guess, made by putting other elements into another crystal's structure, and relaxing or resizing it with learned potentials"}, "values": {"static_permittivity": 12.1, "electronic_permittivity": 4.94, "ionic_permittivity": 7.15, "refractive_index": 2.22, "principal_refractive_indices": [2.188, 2.215, 2.262], "birefringence": 0.074, "reflectance_below_the_gap": 0.144, "electronic_polarisability_Å3_per_formula_unit": 33.5, "static_permittivity_tensor": [[11.9, -0.5, 0], [-0.5, 12.5, -0.1], [0, -0.1, 11.9]], "electronic_permittivity_tensor": [[4.82, -0.1, 0], [-0.1, 5.09, 0], [0, 0, 4.91]], "born_charges_e": [{"site": "Ba1", "mean": 2.65, "tensor": [[2.95, -0.02, 0.05], [0.1, 2.44, -0.07], [-0.1, -0.2, 2.55]]}, {"site": "Ba2", "mean": 2.81, "tensor": [[2.7, 0.15, -0.24], [0.04, 2.93, 0.07], [-0.3, 0.11, 2.79]]}, {"site": "La", "mean": 3.7, "tensor": [[3.06, -0.49, 0.02], [-0.48, 4.44, -0.02], [0.16, 0, 3.61]]}, {"site": "Ga", "mean": 2.24, "tensor": [[2.19, -0.09, 0.05], [-0.09, 2.35, -0.03], [0.13, 0.05, 2.19]]}, {"site": "S1", "mean": -2.02, "tensor": [[-1.92, 0.02, 0.08], [0.04, -1.97, 0.04], [0.08, 0.02, -2.17]]}, {"site": "S2", "mean": -2.58, "tensor": [[-2.6, 0.15, -0.28], [0.15, -3.2, -0.16], [-0.33, -0.15, -1.93]]}, {"site": "S3", "mean": -2.31, "tensor": [[-2.14, 0.18, 0.06], [0.16, -2.47, 0.05], [-0.04, 0.03, -2.33]]}, {"site": "S4", "mean": -2.24, "tensor": [[-1.86, -0.33, 0.2], [-0.38, -2.49, -0.17], [0.24, -0.03, -2.36]]}, {"site": "S5", "mean": -2.25, "tensor": [[-2.38, 0.43, 0.07], [0.46, -2.02, 0.28], [0.15, 0.17, -2.36]]}], "infrared_active_frequencies_cm-1": [59, 67, 75, 88, 94, 109, 114, 120, 131, 152, 159, 169, 179, 189, 199, 211, 219, 219, 236, 268, 285, 320, 329, 378], "permittivity_that_each_adds": [0.22, 0.35, 0.09, 0.38, 0.08, 0.13, 1.0, 0.75, 0.15, 0.15, 0.26, 0.22, 0.1, 0.47, 0.93, 0.16, 0.28, 0.58, 0.4, 0.03, 0.12, 0.13, 0.11, 0.06], "other_optical_frequencies_cm-1": [52, 62, 71, 73, 74, 83, 90, 95, 106, 121, 124, 142, 151, 153, 172, 188, 193, 211, 214, 229, 231, 241, 268, 293, 324, 327, 375], "highest_polar_longitudinal_frequency_cm-1": 389}, "ground_state": {"method": "r²SCAN+rVV10", "program": "dft", "energy_above_hull_meV_per_atom": 12, "magnetic_order": "none"}, "notes_on_the_results": {"notes": ["Of the 7.15 that the ions add to the mean permittivity, 1.00 comes from the vibration at 114 cm⁻¹ (kinetic energy 41% Ba, 31% Ga and 26% S), 0.93 from that at 199 cm⁻¹ (82% S) and 0.75 from that at 120 cm⁻¹ (37% Ga, 29% S and 27% Ba). The lowest vibration that adds 0.1 or more is at 59 cm⁻¹ (80% Ba and 12% La), and adds 0.22. The polar vibrations' mean frequency, weighted by what each adds and taken over inverse squares, is 125 cm⁻¹.", "The lowest optical vibration's kinetic energy is 74% Ba and 16% La, and the highest one's 72% S and 28% Ga.", "The structure's symmetry forbids piezoelectricity.", "The remaining notes are on the crystal's structure and ground state.", "The crystal lies 12 meV per atom above another structure of this formula, one from our own calculations in space group Ima2."]}, "run_times": {"this_property": ["r²SCAN+rVV10 finite-difference Γ-point phonons with their ground state (18 atoms, 36 k-points): 7.7 min on 16 vCPUs (AMD EPYC).", "r²SCAN DFPT permittivity and Born charges with their ground state (18 atoms, 36 k-points, further k-points of its own for the field's response): 31 s on 16 vCPUs (AMD EPYC).", "Together these used 2.2 vCPU-hours."]}}